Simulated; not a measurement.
{"series": "Wet etching by two HF, with 3 further water molecules: Si(OH)₂R–NHSiH₃", "what_changes": "the group R on the centre", "about": "These values are gathered from the members' own records, and the series may have further members that aren't given here. A pair of members is compared in the methods that have both. The methods disagree on it if two put it in opposite orders, each by more than any stated margin, and it's otherwise too close to tell if one is within that margin. Signs are counted likewise. A percentage is null where the mean size is within the margin. Agreement between methods doesn't show that they're right.", "quantities": [{"quantity": "the free-energy barrier at 25 °C, in kJ/mol, as the largest rise from the separate reactants, their complex or an intermediate", "methods_and_checks": ["Each cluster is a free molecule, whose name gives the bond that breaks after a dash, or as atoms 1 and 2 of its SMILES, and one step's rate isn't a film's etch rate. The functionals' values are def2-TZVPD single points by PySCF 2.15.1, in SMD water unless another continuum is named, on B3LYP-D4's structures, which a learned potential proposed, and with B3LYP-D4's vibrations. Any CCSD(T) is Psi4 1.11's DLPNO, with MP2's correction to the basis limit and ωB97M-V's solvation. The separate reactants are the cluster alone, and the etchant with its waters, each at 1 mol/L but for water, which is pure. Every method's barrier is along the path whose top is the lowest found by ωB97M-V, though it may start from a minimum beside that path, and every method's highest free energy is on that same path, which needn't be the lowest by the other methods. These calculations missed their check against measurements. ωB97M-V's barriers are 13 kJ/mol (17%) off on average for molecules in water, and order 49 of 53 clearly different pairs rightly, but its differences are about as far off as the measured ones are large. Against films' etch rates it's 27 kJ/mol (30%) off for Si, Ge and their compounds, and 44 (54%) too low for metals' oxides. It orders only 24 of 35 clear pairs of films rightly, and wrongly makes nitride faster than silica in dilute HF, and Ge slower than Si in H₂O₂.", "The etchant's parts start together, and the cost of bringing them together from a dilute bath is left out."], "members": [{"member": "SiH(OH)₂–NHSiH₃", "note": "Associative. Its zero leaves out the coming together of HF and HF from a dilute bath, whose free energy is +4 kJ/mol by ωB97M-V at 1 mol/L, from three waters round each.", "ωB97M-V": 46.0, "PBE0-D3(BJ)": 47.2, "r²SCAN-D4": 42.2, "LC-ωPBE-D3(BJ)": 48.1, "CCSD(T)": 53.5, "ωB97M-V in C-PCM": 48.3}, {"member": "Si(CH₃)(OH)₂–NHSiH₃", "note": "Associative. Its zero leaves out the coming together of HF and HF from a dilute bath, whose free energy is +4 kJ/mol by ωB97M-V at 1 mol/L, from three waters round each.", "ωB97M-V": 38.9, "PBE0-D3(BJ)": 43.0, "r²SCAN-D4": 37.6, "LC-ωPBE-D3(BJ)": 40.8, "ωB97M-V in C-PCM": 41.4}, {"member": "Si(CH₂SiH₃)(OH)₂–NHSiH₃", "note": "Associative. Its zero leaves out the coming together of HF and HF from a dilute bath, whose free energy is +4 kJ/mol by ωB97M-V at 1 mol/L, from three waters round each.", "ωB97M-V": 40.6, "PBE0-D3(BJ)": 44.7, "r²SCAN-D4": 38.4, "LC-ωPBE-D3(BJ)": 42.9, "ωB97M-V in C-PCM": 44.6}, {"member": "SiCl(OH)₂–NHSiH₃", "note": "Associative. Its zero leaves out the coming together of HF and HF from a dilute bath, whose free energy is +4 kJ/mol by ωB97M-V at 1 mol/L, from three waters round each.", "ωB97M-V": 48.2, "PBE0-D3(BJ)": 52.4, "r²SCAN-D4": 43.9, "LC-ωPBE-D3(BJ)": 53.5, "CCSD(T)": 58.7, "ωB97M-V in C-PCM": 57.4}, {"member": "Si(OPO(OH)₂)(OH)₂–NHSiH₃", "note": "Associative. Its zero leaves out the coming together of HF and HF from a dilute bath, whose free energy is +4 kJ/mol by ωB97M-V at 1 mol/L, from three waters round each.", "ωB97M-V": 29.3, "ωB97M-V in C-PCM": 33.3}, {"member": "Si(OSi(OH)₃)(OH)₂–NHSiH₃", "note": "Associative. Its zero leaves out the coming together of HF and HF from a dilute bath, whose free energy is +4 kJ/mol by ωB97M-V at 1 mol/L, from three waters round each.", "ωB97M-V": 29.8, "PBE0-D3(BJ)": 32.7, "r²SCAN-D4": 26.1, "LC-ωPBE-D3(BJ)": 35.0, "ωB97M-V in C-PCM": 29.2}]}, {"quantity": "the path's highest free energy above the separate reactants at 25 °C, in kJ/mol", "methods_and_checks": ["Each cluster is a free molecule, whose name gives the bond that breaks after a dash, or as atoms 1 and 2 of its SMILES, and one step's rate isn't a film's etch rate. The functionals' values are def2-TZVPD single points by PySCF 2.15.1, in SMD water unless another continuum is named, on B3LYP-D4's structures, which a learned potential proposed, and with B3LYP-D4's vibrations. Any CCSD(T) is Psi4 1.11's DLPNO, with MP2's correction to the basis limit and ωB97M-V's solvation. The separate reactants are the cluster alone, and the etchant with its waters, each at 1 mol/L but for water, which is pure. Every method's barrier is along the path whose top is the lowest found by ωB97M-V, though it may start from a minimum beside that path, and every method's highest free energy is on that same path, which needn't be the lowest by the other methods. These calculations missed their check against measurements. ωB97M-V's barriers are 13 kJ/mol (17%) off on average for molecules in water, and order 49 of 53 clearly different pairs rightly, but its differences are about as far off as the measured ones are large. Against films' etch rates it's 27 kJ/mol (30%) off for Si, Ge and their compounds, and 44 (54%) too low for metals' oxides. It orders only 24 of 35 clear pairs of films rightly, and wrongly makes nitride faster than silica in dilute HF, and Ge slower than Si in H₂O₂.", "The etchant's parts start together, and the cost of bringing them together from a dilute bath is left out."], "members": [{"member": "SiH(OH)₂–NHSiH₃", "ωB97M-V": 46.0, "PBE0-D3(BJ)": 47.2, "r²SCAN-D4": 42.2, "LC-ωPBE-D3(BJ)": 48.1, "CCSD(T)": 53.5, "ωB97M-V in C-PCM": 48.3}, {"member": "Si(CH₃)(OH)₂–NHSiH₃", "ωB97M-V": 38.9, "PBE0-D3(BJ)": 43.0, "r²SCAN-D4": 37.6, "LC-ωPBE-D3(BJ)": 40.8, "ωB97M-V in C-PCM": 41.4}, {"member": "Si(CH₂SiH₃)(OH)₂–NHSiH₃", "ωB97M-V": 40.6, "PBE0-D3(BJ)": 44.7, "r²SCAN-D4": 38.4, "LC-ωPBE-D3(BJ)": 42.9, "ωB97M-V in C-PCM": 44.6}, {"member": "SiCl(OH)₂–NHSiH₃", "ωB97M-V": 48.2, "PBE0-D3(BJ)": 52.4, "r²SCAN-D4": 43.9, "LC-ωPBE-D3(BJ)": 53.5, "CCSD(T)": 58.7, "ωB97M-V in C-PCM": 57.4}, {"member": "Si(OPO(OH)₂)(OH)₂–NHSiH₃", "ωB97M-V": 24.2, "ωB97M-V in C-PCM": 33.3}, {"member": "Si(OSi(OH)₃)(OH)₂–NHSiH₃", "ωB97M-V": 29.8, "PBE0-D3(BJ)": 32.7, "r²SCAN-D4": 26.1, "LC-ωPBE-D3(BJ)": 35.0, "ωB97M-V in C-PCM": 29.2}]}]}